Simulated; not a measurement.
{"formula": "GdSi3N5", "space_group": "P2_12_12_1", "property": "magnetic ground state among collinear orders", "method": {"name": "r²SCAN", "program": "dft", "known_error": "On compounds whose moments are Gd's in our tests, it told rightly whether a magnet has a net moment or is an antiferromagnet in 74 of 88, and gave a net moment to 14 of the 68 antiferromagnets. Its competing phases and elements may have used any of our builds. Put on one zero, their energies agreed within 0.13 meV per atom in nine of ten, but about one magnetic run in fifty ended in another state."}, "notes": ["The moments are spins alone, and a site's is that within a sphere whose radius is about 0.4 of its atom's shortest bond.", "The gap in r²SCAN is typically 20 to 30% too narrow, by our tests."], "caution": "Some of these results are doubtful; see the notes after them.", "structure": {"cell": {"a": 4.734, "b": 7.77, "c": 11.173}, "sites": [["Gd", "4a", 0.0008, 0.056, 0.3233], ["Si", "4a", 0.0083, 0.7921, 0.5826], ["Si", "4a", 0.0262, 0.6625, 0.8365], ["Si", "4a", 0.0351, 0.9648, 0.0402], ["N", "4a", 0.0664, 0.8433, 0.9172], ["N", "4a", 0.1776, 0.8847, 0.1691], ["N", "4a", 0.179, 0.7057, 0.7013], ["N", "4a", 0.1978, 0.4795, 0.9026], ["N", "4a", 0.2201, 0.1465, 0.9852]], "relaxed_in": "r²SCAN", "starting_structure": "a guess, made by putting other elements into another crystal's structure, and relaxing or resizing it with learned potentials"}, "values": {"magnetic_order": "ferromagnetic", "kind_of_order_is_decided_in_this_method": false, "net_moment_μB_per_formula_unit": 7.0, "magnetisation_T": 0.79, "site_moments_μB": {"Gd": 6.88}, "list_of_orders": [{"order": "parallel spins", "energy_meV_per_magnetic_atom": 0}, {"order": "spins opposed in none of the Gd–Gd pairs at 4.22 Å, none at 4.73 Å and all at 5.50 Å", "energy_meV_per_magnetic_atom": 0.1}, {"order": "spins opposed in none of the Gd–Gd pairs at 4.22 Å, all at 4.73 Å and half at 5.50 Å", "energy_meV_per_magnetic_atom": 0.2}, {"order": "spins opposed in half of the Gd–Gd pairs at 4.22 Å, none at 4.73 Å and none at 5.50 Å", "energy_meV_per_magnetic_atom": 0.2}, {"order": "spins opposed in all of the Gd–Gd pairs at 4.22 Å, none at 4.73 Å and all at 5.50 Å", "energy_meV_per_magnetic_atom": 0.4}]}, "ground_state": {"method": "r²SCAN", "program": "dft", "energy_above_hull_meV_per_atom": 24}, "notes_on_the_results": {"notes": ["By their coarse meshes of k-points, the list's energies can be several meV off.", "The lowest orders that were compared lie within 1 meV per magnetic atom of each other, so in this method the crystal would order only below about 10 K, if at all, unless other pairs of spins couple more strongly.", "The magnetic order is undecided, since the lowest states are too close to rank with confidence. One of them has opposed spins and no net moment, and the values are for another.", "This is the lowest state found from 12 collinear starts. The list's distances and energies, per Gd, are from rougher runs with fewer k-points, on the structure relaxed from parallel spins. With the full k-points, and relaxed only where that promised a gain, the best other state lies 0.1 meV per Gd higher. In the rougher runs, an opposed order at +0.4 meV per Gd has a gap in r²SCAN that is 0.05 eV wider than parallel spins'. The list leaves out further states, from +0.2 up."]}}